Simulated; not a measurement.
{"property": "nucleation of a metal on a surface: a small cluster, flat against heaped", "metal": "Re", "atoms": 6, "substrate": "monolayer MoSe₂", "series": ["Re clusters on monolayer MoSe₂, by the number of atoms", "Clusters of 6 atoms on monolayer MoSe₂, by the metal", "Clusters of 6 Re atoms, by the substrate"], "slab": "It's one free-standing layer. Its cell has 48 atoms.", "method": "Plane-wave PAW DFT, with a dipole correction, a 2×2 k-mesh and 0.03 eV of Gaussian smearing, from which the energies are extrapolated to none. r²SCAN+rVV10 (cutoff 450 eV) chose the structures. PBEsol (420 eV) and rev-vdW-DF2 (420 eV) relaxed those again wherever they give a value, with no wider search. Each of these has its own lattice constant. HSE06+D3(BJ) (420 eV) gives single points on r²SCAN+rVV10's structures. In the DFT code each final energy had a search for lower electronic states with collinear spins, which doesn't try every magnetic order. There is no spin–orbit, zero-point or thermal term, and no vibrations were calculated. The free atom is in each method's lowest state, which needn't be the real atom's.", "search": "The learned potentials PET-MAD-S v1.6.0 and PET-OMat-S v1.0.0 (with D3) and a third one relaxed 490 random, grown and altered starts, and any that split or came within 4.3 Å of its periodic image was dropped. r²SCAN+rVV10 at 450 eV on a 1×1 k-mesh shifted off Γ began to relax 24 of their low structures, and went on with 3, of which 2 had the full settings. A potential also chose some of the relaxations' steps, but every structure here ends on DFT's own forces (at most 0.06 eV/Å, or 0.08 in the other relaxed methods).", "definitions": "A cluster is heaped if an atom sits on top of others, or stands over 1.2 Å above one and clearly further from the slab, so an upright one counts. Any other is called flat, and can be tilted, puckered or even three-dimensional. Either may be a saddle. One under which a bond of the slab has parted counts apart, as reacted. Reactions, alloying and defects weren't searched for. But for their difference, the energies are of the lower of flat and heaped, and a positive binding is a gain.", "known_errors": "This method missed our own marks against measurements. In r²SCAN+rVV10, dimers' binding on metals had a median error of 47% (0.09 eV; always guessing the measured median gives 34%), too strong in 6 of 14, with the right sign in 10 of 11 changes over 0.1 eV. Lone atoms' binding, nearly all on metals, had a median error of 26% (0.53 eV; always guessing the measured median gives 15%), too strong in 21 of 26, with the right sign in 48 of 62 changes over 0.1 eV. Whether the flat cluster of six is the lower gave the observed wetting in 50 of 59 pairs, and wrongly said 'wets' in 9 and 'does not wet' in 0, while guessing that metals alone are wetted gets 50. No nitride, silica or passivated face was among these. A search of twice the effort from another seed, on 25 random pairs of this sort, ended over 0.1 eV lower for 8 of 129 structures and as much higher for 1 (by at most 1.2 eV, or 11% of that one's binding against free atoms). It found 6 forms that the first hadn't, and missed 3. With a denser mesh (and a metal one layer thicker) or a wider sheet, the binding per atom of 12 clusters of four against free atoms moved by at most 0.09 eV (2%). Heaped less flat moved by at most 0.11 eV (10% of its mean size), but for one case whose new search missed the lowest heap, by 2.0 eV.", "doubts": ["Some of these results are doubtful; see the notes after them."], "energies_eV": {"heaped less flat, for the whole cluster (positive if flat is lower)": {"r²SCAN+rVV10": -3.22, "PBEsol": -3.34, "rev-vdW-DF2": -2.87, "HSE06+D3(BJ)": -2.9}, "binding per atom, against lone adatoms": {"r²SCAN+rVV10": 3.38, "PBEsol": 3.61, "rev-vdW-DF2": 3.55, "HSE06+D3(BJ)": 3.05}, "binding of the last atom, against a lone adatom": {"r²SCAN+rVV10": 5.46, "PBEsol": 5.26, "rev-vdW-DF2": 5.24}, "energy per atom over the bulk metal": {"r²SCAN+rVV10": 3.29, "PBEsol": 3.24, "rev-vdW-DF2": 3.14}, "binding per atom, against free atoms": {"r²SCAN+rVV10": 4.67, "PBEsol": 5.55, "rev-vdW-DF2": 4.94, "HSE06+D3(BJ)": 4.29}, "binding against two clusters, of 4 and 2 atoms": {"r²SCAN+rVV10": 6.64, "PBEsol": 6.4, "rev-vdW-DF2": 6.23, "HSE06+D3(BJ)": 6.29}, "binding against two clusters, of 3 and 3 atoms": {"r²SCAN+rVV10": 6.98, "PBEsol": 6.6, "rev-vdW-DF2": 6.44}}, "agreement_on_the_sign": {"heaped less flat, for the whole cluster (positive if flat is lower)": "all 4 methods agree", "binding per atom, against lone adatoms": "all 4 methods agree"}, "structures_in_r²SCAN+rVV10": {"surface_cell_ang": [[13.22, 0.0], [6.61, 11.44]], "flat": {"shape": "planar", "raised_atoms": 0, "distances_between_neighbours_ang": [2.26, 2.26, 2.33, 2.35, 2.36, 2.45, 2.46, 2.81, 2.82], "each_atom's_nearest_in_the_slab_ang": ["Se 2.45", "Se 2.45", "Se 2.42", "Se 2.43", "Se 2.52", "Se 2.51"], "heights_over_the_clean_slab's_highest_atom_but_H_ang": [2.24, 2.3, 2.34, 2.35, 2.33, 2.35], "largest_move_of_a_slab_atom_but_H_ang": 0.21, "bader_charge_e": 0.94, "atoms'_Hirshfeld_moments_muB": [-0.1, 0.3, 0.8, 0.7, 0.5, 0.5], "moment_of_the_cell_muB": 2.0, "highest_filled_and_lowest_empty_level_on_the_mesh_from_the_vacuum_eV": [-4.58, -4.29], "binding_within_the_cluster_lifted_off_and_frozen_eV": 19.96, "binding_of_that_frozen_cluster_to_the_slab_eV": 4.86, "distance_to_its_periodic_image_ang": 8.1, "atoms_from_its_middle_ang": ["Re -0.34 -0.59 -0.08", "Re 0.83 1.42 -0.02", "Re -1.57 1.95 0.02", "Re 2.46 -0.41 0.04", "Re -2.63 -0.05 0.01", "Re 1.26 -2.32 0.03"], "nearest_slab_atoms_ang": ["Se -1.97 2.41 -2.32", "Se 3.05 -0.51 -2.32", "Se -0.33 -0.54 -2.53", "Se 1.33 2.32 -2.24", "Se 1.34 -3.34 -2.27", "Se -3.59 -0.52 -2.27"]}, "heaped": {"shape": "three-dimensional", "raised_atoms": 3, "distances_between_neighbours_ang": [2.43, 2.43, 2.43, 2.43, 2.43, 2.43, 2.44, 2.44, 2.44, 2.6, 2.6, 2.6], "each_atom's_nearest_in_the_slab_ang": ["Se 2.49, Se 2.61, Se 2.62", "Se 4.08", "Se 2.48, Se 2.64, Se 2.65", "Se 2.48, Se 2.64, Se 2.65", "Se 4.13", "Se 4.08"], "heights_over_the_clean_slab's_highest_atom_but_H_ang": [1.54, 3.5, 1.57, 1.58, 3.53, 3.5], "largest_move_of_a_slab_atom_but_H_ang": 0.42, "bader_charge_e": 1.02, "atoms'_Hirshfeld_moments_muB": [-0.2, 0.9, -0.2, -0.2, 0.8, 0.8], "moment_of_the_cell_muB": 0.0, "highest_filled_and_lowest_empty_level_on_the_mesh_from_the_vacuum_eV": [-4.1, -3.97], "binding_within_the_cluster_lifted_off_and_frozen_eV": 23.24, "binding_of_that_frozen_cluster_to_the_slab_eV": 4.8, "distance_to_its_periodic_image_ang": 10.6, "atoms_from_its_middle_ang": ["Re -1.29 -0.74 -1.00", "Re -0.01 -1.42 0.96", "Re 1.31 -0.74 -0.97", "Re 0.01 1.51 -0.96", "Re 1.21 0.70 0.99", "Re -1.23 0.69 0.97"], "nearest_slab_atoms_ang": ["Se 0.04 0.04 -2.95", "Se -3.33 -0.01 -2.46", "Se -1.67 -2.88 -2.46", "Se 3.35 0.00 -2.47", "Se 1.67 2.91 -2.46", "Se -1.67 2.92 -2.45", "Se 1.69 -2.90 -2.45", "Mo -1.74 -1.02 -4.24", "Mo 1.78 -1.09 -4.25", "Mo -0.04 2.11 -4.25"]}}, "states_in_HSE06+D3(BJ)": {"flat": {"moment_of_the_cell_muB": 2.0, "highest_filled_and_lowest_empty_level_on_the_mesh_from_the_vacuum_eV": [-4.58, -4.04]}, "heaped": {"moment_of_the_cell_muB": -2.0, "highest_filled_and_lowest_empty_level_on_the_mesh_from_the_vacuum_eV": [-4.14, -3.75]}, "clean slab": {"band_edges_from_the_vacuum_on_a_3x3_mesh_through_Gamma_eV": [-5.72, -3.81]}, "D3's_part_of_heaped_less_flat_which_can_jump_with_coordination_eV": 0.75}, "lone_adatom": {"binding_against_the_free_atom_eV": {"r²SCAN+rVV10": 1.29, "PBEsol": 1.94, "rev-vdW-DF2": 1.39, "HSE06+D3(BJ)": 1.24}, "in_r²SCAN+rVV10": {"each_atom's_nearest_in_the_slab_ang": ["Se 2.34, Se 2.34, Se 2.38, Mo 2.68"], "heights_over_the_clean_slab's_highest_atom_but_H_ang": [1.1], "largest_move_of_a_slab_atom_but_H_ang": 0.39, "bader_charge_e": 0.42, "atoms'_Hirshfeld_moments_muB": [2.0], "moment_of_the_cell_muB": 3.0, "highest_filled_and_lowest_empty_level_on_the_mesh_from_the_vacuum_eV": [-4.78, -4.1]}}, "free_atom's_unpaired_electrons": {"r²SCAN+rVV10": 5.0, "PBEsol": 5.0, "rev-vdW-DF2": 5.0, "HSE06+D3(BJ)": 5.0}, "bulk_metal_cohesive_energy_eV": {"r²SCAN+rVV10": 7.96, "PBEsol": 8.79, "rev-vdW-DF2": 8.08}, "clean_slab_in_r²SCAN+rVV10": {"band_edges_from_the_vacuum_on_a_3x3_mesh_through_Gamma_eV": [-5.58, -4.01]}, "other_runs": "Those of the lone adatom, the clean slab and the other references are in this pair's record of two atoms, and each smaller cluster's in its own.", "notes_on_the_results": {"doubts": ["With 1, 2, 3 and 4 Re a reacted structure lies lower in r²SCAN+rVV10, so the intact ones that the energies use are only metastable.", "The program questioned the state or energy of the flat cluster in HSE06+D3(BJ) (dispersion_reference_change)."]}, "run_times": ["relaxations with a learned potential, and not DFT, 5 runs (54 atoms): 1 to 26 s each on one shared H100.", "search for a cluster's structures on the learned potential PET-MAD-S v1.6.0 (54 atoms): 344 s on 8 vCPUs (AMD EPYC).", "search for a cluster's structures on the learned potential PET-OMat-S v1.0.0 (54 atoms): 190 s on 8 vCPUs (Intel Xeon).", "r²SCAN+rVV10 points of a first look at a cluster, in the DFT code, 13 runs (54 atoms): 16 to 28 s each on one H100.", "r²SCAN+rVV10 points of a first look at a cluster (first steps chosen on PET-MAD-S v1.6.0, corrected to them), in the DFT code, 6 runs (54 atoms): 25 to 37 s each on one H100.", "r²SCAN+rVV10 points of a first look at a cluster (first steps chosen on PET-OMat-S v1.0.0, corrected to them), in the DFT code, 5 runs (54 atoms): 22 to 31 s each on one H100.", "r²SCAN+rVV10 points that relax a cluster (first steps chosen on PET-MAD-S v1.6.0, corrected to them), in the DFT code (54 atoms): 26 s on one H100.", "r²SCAN+rVV10 points that relax a cluster, in the DFT code (54 atoms): 26 s on one H100.", "r²SCAN+rVV10 points that relax a cluster (first steps chosen on PET-OMat-S v1.0.0, corrected to them), in the DFT code (54 atoms): 19 s on one H100.", "r²SCAN+rVV10 points that relax a cluster, with the search for lower states (first steps chosen on PET-MAD-S v1.6.0, corrected to them), in the DFT code (54 atoms): 55 s on one H100.", "r²SCAN+rVV10 points that relax a cluster, with the search for lower states (first steps chosen on PET-OMat-S v1.0.0, corrected to them), in the DFT code (54 atoms): 39 s on one H100.", "PBEsol points that relax a cluster, with the search for lower states (first steps chosen on PET-MAD-S v1.6.0, corrected to them), in the DFT code (54 atoms): 50 s on one H100.", "rev-vdW-DF2 points that relax a cluster, with the search for lower states (first steps chosen on PET-MAD-S v1.6.0, corrected to them), in the DFT code (54 atoms): 42 s on one H100.", "HSE06+D3(BJ) single point of a cluster on its slab, with the search for lower states, in the DFT code, 2 runs (54 atoms): 157 to 188 s each on one H100.", "r²SCAN+rVV10 single points of a cluster lifted off its slab, with the search for lower states, in the DFT code, 2 runs (6 atoms): 16 to 30 s each on one H100.", "PBEsol points that relax a cluster, with the search for lower states (first steps chosen on PET-OMat-S v1.0.0, corrected to them), in the DFT code (54 atoms): 51 s on one H100.", "rev-vdW-DF2 points that relax a cluster, with the search for lower states (first steps chosen on PET-OMat-S v1.0.0, corrected to them), in the DFT code (54 atoms): 35 s on one H100."]}